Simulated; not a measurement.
{"material": "Cmce P(010) on I-42m Cu₂ZnGeSe₄(101)", "family": "junctions of semiconductors and insulators", "design": {"substrate": "Cu2ZnGeSe4", "film": "P", "fit": 1}, "method": "One abrupt interface between two stoichiometric slabs in vacuum, at 0 K, with the film strained to the substrate. Indices are on the axes of each space group's standard setting. Each crystal was relaxed beforehand in r²SCAN+rVV10 in VASP. The learned potential PET-MAD ranked its faces and endings, and with D3 chose the arrangement, and but for magnetic metals and some other magnets set the film's thinning and inner displacements and each slab's far face, which DFT holds as they are. r²SCAN+rVV10 in our DFT code (PAW, 480 eV, dipole correction) relaxed up to 6 Å on each side of the interface, and the same atoms of each slab alone, for up to three pairs of endings. The values are those of the pair with the highest work of separation less the cost of its two cuts, which is the potential's less what the bare slabs gain in DFT. Band edges are those of the unstrained bulk crystals in HSE06, plus any spin–orbit shift from r²SCAN in VASP, lined up by the atoms' potentials in each slab's middle, and followed to the interface along any field there.", "check_against_measurements": {"summary": "The valence offsets were compared with published measurements on 103 pairs, whatever face was measured, and the conduction offsets on 40, many of them derived from measured gaps. They were 0.91 and 0.93 eV off (root mean square). Half of the valence offsets were within 0.38 eV, but 19 missed by over 1 eV, and the worst by 3.9 eV. Sorted afterwards, those with a face that is said to be made neutral by a partly filled plane, or with a warning of a field, did no better than predicting no change, and those with a gap of over 6 eV were about 1.2 eV off. The work and the dipole are unchecked. About a fifth of the library was added after this comparison: most of its magnets, ordered alloys and semimetals, every crystal of over 24 atoms, and those with Pr, Nd or a noble gas.", "properties": {"valence offset": {"bar": "missed, with a mean error in a change of 0.92 eV, against a bar of 0.35 and 1.76 for predicting no change", "least_change_taken_as_resolved": "0.95 eV"}, "conduction offset": {"bar": "missed, with a mean error in a change of 0.70 eV, against a bar of 0.35 and 1.42 for predicting no change", "least_change_taken_as_resolved": "0.95 eV"}}}, "known_limit": "Our DFT code often warns that a k-mesh, which is shifted off Γ, lacks the crystal's symmetry. For 107 bulk crystals with that warning, the HSE06 gaps were within 0.1 eV of VASP's. Its effect on the slabs is untested.", "warnings": ["Nothing tests how far the two crystals would react in time, or whether this interface could be grown. Other faces, endings or oxygen contents can give very different values."], "caution": "Some of these results are doubtful; see the notes after them.", "substrate": {"formula": "Cu2ZnGeSe4", "space_group": "I-42m", "lattice_lengths_A": [5.562, 5.562, 11.136], "face": "(101)", "cells_in_the_ending": 1, "outer_planes_before_relaxing": "Cu, Se at 0.6 Å, Zn at 1.2 Å, Se at 1.9 Å", "on_the_relaxed_bare_face": "each element's outermost atom lies at a depth of 0.0 Å for Se, 0.8 Å for Cu, 1.5 Å for Zn and 3.6 Å for Ge", "hse06_gap_eV": 0.8, "r2scan_rvv10_gap_without_spin_orbit_coupling_eV": 0.11, "spin_orbit_coupling_included": true, "bare_ionisation_energy_eV": 5.73, "bare_electron_affinity_eV": 4.94}, "film": {"formula": "P", "space_group": "Cmce", "lattice_lengths_A": [3.287, 10.659, 4.484], "face": "(010)", "cells_in_the_ending": 1, "outer_planes_before_relaxing": "P₂, P₂ at 2.1 Å", "note": "The lattice lengths are the unstrained crystal's, and the bare levels the strained film's.", "hse06_gap_eV": 0.39, "r2scan_rvv10_gap_without_spin_orbit_coupling_eV": 0.01, "spin_orbit_coupling_included": false, "bare_ionisation_energy_eV": 4.67, "bare_electron_affinity_eV": 4.28}, "fit": "7 cells of P(010) on 3 of Cu₂ZnGeSe₄(101), with [10-1] along [010], in 103.8 Å² and 260 atoms; the film is strained by +1.2% and −0.5% in the plane and −0.1% along its normal", "values": {"valence_offset_eV": 0.62, "conduction_offset_eV": 0.21, "work_of_separation_J_per_m2": 0.34, "shortest_distance_across_A": 2.24, "interface_dipole_eV": -0.44, "alignment": "staggered (type II), with the lower conduction edge in Cu₂ZnGeSe₄ and the higher valence edge in P"}, "standard_errors": {"valence_offset_eV": 0.2, "conduction_offset_eV": 0.2, "interface_dipole_eV": 0.2}, "definitions": {"valence_offset_eV": "The film's valence edge less the substrate's.", "conduction_offset_eV": "The film's conduction edge less the substrate's.", "work_of_separation_J_per_m2": "The energy to part the interface into two relaxed slabs, with the film still strained.", "shortest_distance_across_A": "The shortest distance between an atom of the substrate and one of the film.", "interface_dipole_eV": "How far joining raises the film's levels against the substrate's, from where a common vacuum level puts them.", "standard_errors": "Rough allowances for tied endings, a field in a slab, charge in r²SCAN's bands or a semimetal's gap on the k-mesh. They aren't statistical, and leave out the method's own error."}, "search": ["the learned potential PET-MAD, with D3's dispersion, relaxed 32 placings of 2 pairs of endings, and has a work of separation of 0.37 J/m² for this one", "Cu₂ZnGeSe₄ ends, before relaxing and in one cell of its face, in Cu, Se at 0.6 Å, Zn at 1.2 Å, Se at 1.9 Å", "P ends, before relaxing and in one cell of its face, in P₂, P₂ at 2.1 Å"], "other_endings": ["in the same DFT with Cu₂ZnGeSe₄ ending in Se, Ge at 0.6 Å, Se at 1.2 Å, Cu at 1.8 Å, which ranks 0.09 J/m² behind: valence offset +0.93 eV, conduction offset +0.53 eV, dipole −0.11 eV and work of separation 0.25 J/m², with a bare ionisation energy of 5.72 eV for Cu₂ZnGeSe₄ and P–Se nearest across (its joined cell's furthest atom, of Ge, moved 0.79 Å; less sure, for charge in r²SCAN's own bands)"], "bonding": "shortest distance across 2.24 Å (P–Cu, the film's atom first); contacts within 1.17 times their covalent radii and 0.7 Å of both atoms' shortest: P–Cu 3.9 per nm² at 2.24–2.42 Å", "structure": {"cell_A": [[5.562, 0.0, 0.0], [-2.781, 18.671, 0.0], [0.0, 0.0, 64.0]], "symbols": "Se Ge Se Cu Se Zn Se Cu Se Ge Se Cu Se Zn Se Cu Se Ge Se Cu Se Zn Se Cu Se Ge Se Cu Se Zn Se Cu Se Ge Se Cu Se Zn Se Cu Se Ge Se Cu Se Zn Se Cu Se Ge Se Cu Se Zn Se Cu Se Ge Se Cu Se Zn Se Cu Se Ge Se Cu Se Zn Se Cu Se Ge Se Cu Se Zn Se Cu Se Ge Se Cu Se Zn Se Cu Se Ge Se Cu Se Zn Se Cu Se Ge Se Cu Se Zn Se Cu Se Ge Se Cu Se Zn Se Cu Se Ge Se Cu Se Zn Se Cu P P P P P P P P P P P P P P P P P P P P P P P P P P P P P P P P P P P P P P P P P P P P P P P P P P P P P P P P P P P P P P P P P P P P P P P P P P P P P P P P P P P P P P P P P P P P P P P P P P P P P P P P P P P P P P P P P P P P P P P P P P P P P P P P P P P P P P P P P P P P", "substrate_atoms": 120, "positions_from_the_learned_potential_A": [[1.17, 17.93, 7.13], [3.19, 13.48, 8.25], [-1.32, 15.56, 8.14], [2.77, 17.34, 8.85], [1.31, 13.03, 9.58], [-0.0, 15.07, 10.16], [1.45, 16.91, 10.82], [2.77, 12.49, 11.42], [-1.41, 14.32, 12.08], [2.78, 16.2, 12.68], [-1.42, 18.1, 13.26], [-0.0, 13.71, 13.93], [1.42, 15.52, 14.55], [-0.0, 17.44, 15.17], [-1.36, 13.14, 15.8], [2.78, 14.95, 16.41], [-1.42, 16.79, 17.08], [-0.0, 12.46, 17.66], [1.36, 14.36, 18.23], [-0.0, 16.19, 18.9], [1.42, 18.0, 19.52], [2.78, 13.7, 20.15], [-1.36, 15.62, 20.77], [2.78, 17.43, 21.39], [1.36, 13.05, 22.06], [-0.0, 14.94, 22.63], [1.36, 16.84, 23.21], [2.78, 12.45, 23.88], [-1.36, 14.27, 24.5], [2.78, 16.19, 25.12], [-1.36, 18.11, 25.75], [-0.02, 13.67, 26.39], [1.37, 15.53, 26.99], [0.02, 17.4, 27.62], [-1.51, 13.12, 28.16], [2.74, 15.07, 28.86], [-1.33, 16.79, 29.55], [0.36, 12.63, 29.55], [1.56, 14.23, 30.7], [-0.14, 15.66, 31.3], [1.17, 5.48, 7.13], [3.19, 1.03, 8.25], [4.24, 3.12, 8.14], [2.77, 4.89, 8.85], [1.31, 0.59, 9.58], [-0.0, 2.62, 10.16], [1.45, 4.46, 10.82], [2.77, 0.04, 11.42], [4.16, 1.88, 12.08], [2.78, 3.75, 12.68], [4.14, 5.65, 13.26], [-0.0, 1.26, 13.93], [1.42, 3.07, 14.55], [-0.0, 4.99, 15.17], [4.2, 0.69, 15.8], [2.78, 2.5, 16.41], [4.14, 4.34, 17.08], [-0.0, 0.01, 17.66], [1.36, 1.91, 18.23], [-0.0, 3.74, 18.9], [1.42, 5.56, 19.52], [2.78, 1.25, 20.15], [4.2, 3.18, 20.77], [2.78, 4.99, 21.39], [1.36, 0.6, 22.06], [-0.0, 2.5, 22.63], [1.36, 4.39, 23.21], [2.78, 0.01, 23.88], [4.2, 1.82, 24.5], [2.78, 3.74, 25.12], [4.2, 5.66, 25.75], [-0.03, 1.21, 26.4], [1.36, 3.08, 26.98], [-0.01, 4.94, 27.59], [4.08, 0.69, 28.22], [2.64, 2.53, 28.89], [4.16, 4.32, 29.48], [0.38, 0.31, 29.7], [1.51, 1.97, 30.85], [0.06, 3.77, 31.26], [-1.61, 11.7, 7.13], [0.41, 7.25, 8.25], [1.46, 9.34, 8.14], [-0.01, 11.12, 8.85], [4.09, 6.81, 9.58], [2.78, 8.85, 10.16], [-1.33, 10.69, 10.82], [-0.01, 6.27, 11.42], [1.38, 8.1, 12.08], [-0.0, 9.97, 12.68], [1.36, 11.87, 13.26], [2.78, 7.48, 13.93], [-1.36, 9.3, 14.55], [2.78, 11.22, 15.17], [1.42, 6.91, 15.8], [-0.0, 8.73, 16.41], [1.36, 10.56, 17.08], [2.78, 6.24, 17.66], [4.14, 8.13, 18.23], [2.78, 9.97, 18.9], [-1.36, 11.78, 19.52], [-0.0, 7.48, 20.15], [1.42, 9.4, 20.77], [-0.0, 11.21, 21.39], [4.14, 6.82, 22.06], [2.78, 8.72, 22.63], [-1.42, 10.62, 23.21], [-0.0, 6.23, 23.88], [1.42, 8.04, 24.5], [-0.0, 9.96, 25.12], [1.42, 11.88, 25.75], [2.72, 7.41, 26.43], [4.13, 9.29, 26.97], [2.78, 11.15, 27.6], [1.19, 6.93, 28.2], [-0.13, 8.9, 28.9], [1.49, 10.51, 29.54], [3.07, 6.46, 29.58], [4.07, 8.21, 30.7], [2.51, 9.65, 31.85], [-0.23, 4.97, 56.87], [3.17, 4.5, 56.86], [0.39, 4.5, 54.78], [0.56, 2.3, 54.77], [4.36, 3.62, 51.58], [4.18, 5.82, 51.57], [4.97, 3.15, 49.47], [1.58, 3.61, 49.46], [-0.21, 4.95, 46.25], [3.19, 4.49, 46.24], [0.41, 4.49, 44.14], [0.59, 2.28, 44.13], [4.36, 3.62, 40.93], [4.18, 5.82, 40.92], [4.97, 3.15, 38.82], [1.58, 3.61, 38.81], [-0.19, 4.95, 35.51], [3.21, 4.48, 35.57], [0.48, 4.36, 33.42], [0.63, 2.18, 33.8], [1.76, 7.63, 56.87], [-0.4, 7.17, 56.86], [2.37, 7.17, 54.78], [2.55, 4.96, 54.77], [0.79, 6.29, 51.58], [0.61, 8.49, 51.57], [1.4, 5.82, 49.47], [3.56, 6.28, 49.46], [1.78, 7.62, 46.25], [-0.39, 7.16, 46.24], [2.39, 7.16, 44.14], [2.57, 4.95, 44.13], [0.79, 6.29, 40.93], [0.61, 8.49, 40.92], [1.4, 5.82, 38.82], [3.56, 6.28, 38.81], [1.82, 7.58, 35.58], [-0.36, 7.14, 35.66], [2.43, 7.1, 33.48], [2.64, 4.89, 33.44], [0.17, 12.97, 56.87], [3.57, 12.5, 56.86], [0.79, 12.5, 54.78], [0.96, 10.3, 54.77], [-0.8, 11.62, 51.58], [-0.98, 13.82, 51.57], [-0.19, 11.16, 49.47], [1.98, 11.62, 49.46], [0.19, 12.95, 46.25], [3.59, 12.49, 46.24], [0.8, 12.49, 44.14], [0.98, 10.28, 44.13], [-0.8, 11.62, 40.93], [-0.98, 13.82, 40.92], [-0.19, 11.16, 38.82], [1.98, 11.62, 38.81], [0.18, 12.93, 35.52], [3.58, 12.49, 35.52], [0.8, 12.5, 33.42], [1.02, 10.29, 33.41], [3.74, 10.3, 56.87], [1.58, 9.83, 56.86], [-1.2, 9.83, 54.78], [-1.03, 7.63, 54.77], [2.77, 8.95, 51.58], [2.59, 11.16, 51.57], [3.39, 8.49, 49.47], [-0.01, 8.95, 49.46], [3.77, 10.29, 46.25], [1.6, 9.82, 46.24], [-1.18, 9.82, 44.14], [-1.0, 7.62, 44.13], [2.77, 8.95, 40.93], [2.59, 11.16, 40.92], [3.39, 8.49, 38.82], [-0.01, 8.95, 38.81], [3.81, 10.28, 35.52], [1.66, 9.78, 35.5], [-1.17, 9.74, 33.44], [-0.92, 7.52, 33.54], [-1.42, 18.3, 56.87], [1.98, 17.83, 56.86], [-0.8, 17.84, 54.78], [-0.63, 15.63, 54.77], [-2.39, 16.95, 51.58], [0.21, 0.49, 51.57], [-1.78, 16.49, 49.47], [0.39, 16.95, 49.46], [-1.4, 18.29, 46.25], [2.0, 17.83, 46.24], [-0.79, 17.82, 44.14], [-0.61, 15.62, 44.13], [-2.39, 16.95, 40.93], [0.21, 0.49, 40.92], [-1.78, 16.49, 38.82], [0.39, 16.95, 38.81], [-1.44, 18.27, 35.72], [1.94, 17.83, 35.61], [-0.87, 17.96, 33.58], [-0.73, 15.77, 33.44], [2.15, 15.64, 56.87], [-0.0, 15.17, 56.86], [2.77, 15.17, 54.78], [2.95, 12.96, 54.77], [1.18, 14.29, 51.58], [1.0, 16.49, 51.57], [1.8, 13.82, 49.47], [-1.6, 14.28, 49.46], [2.18, 15.62, 46.25], [0.01, 15.16, 46.24], [2.79, 15.16, 44.14], [2.97, 12.95, 44.13], [1.18, 14.29, 40.93], [1.0, 16.49, 40.92], [1.8, 13.82, 38.82], [-1.6, 14.28, 38.81], [2.14, 15.62, 35.65], [-0.01, 15.14, 35.49], [2.71, 15.21, 33.55], [2.98, 12.99, 33.41], [3.34, 2.3, 56.87], [1.19, 1.83, 56.86], [3.96, 1.83, 54.78], [1.36, 18.3, 54.77], [2.37, 0.95, 51.58], [2.2, 3.16, 51.57], [2.99, 0.49, 49.47], [5.15, 0.95, 49.46], [3.37, 2.28, 46.25], [1.2, 1.82, 46.24], [3.98, 1.82, 44.14], [1.38, 18.29, 44.13], [2.37, 0.95, 40.93], [2.2, 3.16, 40.92], [2.99, 0.49, 38.82], [5.15, 0.95, 38.81], [3.39, 2.28, 35.72], [1.21, 1.82, 35.89], [4.01, 1.83, 33.62], [1.33, 18.3, 33.49]], "relaxed_positions_A": [[1.17, 17.93, 7.13], [3.19, 13.48, 8.25], [-1.32, 15.56, 8.14], [2.77, 17.34, 8.85], [1.31, 13.03, 9.58], [-0.0, 15.07, 10.16], [1.45, 16.91, 10.82], [2.77, 12.49, 11.42], [-1.41, 14.32, 12.08], [2.78, 16.2, 12.68], [-1.42, 18.1, 13.26], [0.0, 13.71, 13.93], [1.42, 15.52, 14.55], [0.0, 17.44, 15.17], [-1.36, 13.14, 15.8], [2.78, 14.95, 16.41], [-1.42, 16.79, 17.08], [0.0, 12.46, 17.66], [1.36, 14.36, 18.23], [0.0, 16.19, 18.9], [1.42, 18.0, 19.52], [2.78, 13.7, 20.15], [-1.36, 15.62, 20.77], [2.78, 17.43, 21.39], [1.36, 13.05, 22.06], [0.0, 14.94, 22.63], [1.36, 16.84, 23.21], [2.78, 12.45, 23.88], [-1.36, 14.27, 24.5], [2.78, 16.19, 25.12], [-1.36, 18.11, 25.75], [-0.01, 13.68, 26.38], [1.38, 15.52, 27.01], [0.03, 17.4, 27.61], [-1.5, 13.14, 28.15], [2.77, 15.07, 28.88], [-1.33, 16.82, 29.55], [0.36, 12.64, 29.55], [1.55, 14.25, 30.71], [-0.15, 15.69, 31.28], [1.17, 5.48, 7.13], [3.19, 1.03, 8.25], [4.24, 3.12, 8.14], [2.77, 4.89, 8.85], [1.31, 0.59, 9.58], [-0.0, 2.62, 10.16], [1.45, 4.46, 10.82], [2.77, 0.04, 11.42], [4.16, 1.88, 12.08], [2.78, 3.75, 12.68], [4.14, 5.65, 13.26], [0.0, 1.26, 13.93], [1.42, 3.07, 14.55], [0.0, 4.99, 15.17], [4.2, 0.69, 15.8], [2.78, 2.5, 16.41], [4.14, 4.34, 17.08], [0.0, 0.01, 17.66], [1.36, 1.91, 18.23], [0.0, 3.74, 18.9], [1.42, 5.56, 19.52], [2.78, 1.25, 20.15], [4.2, 3.18, 20.77], [2.78, 4.99, 21.39], [1.36, 0.6, 22.06], [0.0, 2.5, 22.63], [1.36, 4.39, 23.21], [2.78, 0.01, 23.88], [4.2, 1.82, 24.5], [2.78, 3.74, 25.12], [4.2, 5.66, 25.75], [-0.02, 1.23, 26.38], [1.38, 3.07, 27.0], [0.01, 4.94, 27.57], [4.09, 0.7, 28.18], [2.69, 2.52, 28.9], [4.19, 4.32, 29.47], [0.38, 0.35, 29.68], [1.51, 1.99, 30.85], [0.1, 3.81, 31.26], [-1.61, 11.7, 7.13], [0.41, 7.25, 8.25], [1.46, 9.34, 8.14], [-0.01, 11.12, 8.85], [4.09, 6.81, 9.58], [2.78, 8.85, 10.16], [-1.33, 10.69, 10.82], [-0.01, 6.27, 11.42], [1.38, 8.1, 12.08], [0.0, 9.97, 12.68], [1.36, 11.87, 13.26], [2.78, 7.48, 13.93], [-1.36, 9.3, 14.55], [2.78, 11.22, 15.17], [1.42, 6.91, 15.8], [0.0, 8.73, 16.41], [1.36, 10.56, 17.08], [2.78, 6.24, 17.66], [4.14, 8.13, 18.23], [2.78, 9.97, 18.9], [-1.36, 11.78, 19.52], [0.0, 7.48, 20.15], [1.42, 9.4, 20.77], [0.0, 11.21, 21.39], [4.14, 6.82, 22.06], [2.78, 8.72, 22.63], [-1.42, 10.62, 23.21], [0.0, 6.23, 23.88], [1.42, 8.04, 24.5], [0.0, 9.96, 25.12], [1.42, 11.88, 25.75], [2.75, 7.46, 26.41], [4.17, 9.3, 27.01], [2.79, 11.16, 27.61], [1.21, 6.94, 28.16], [-0.07, 8.86, 28.96], [1.51, 10.52, 29.57], [3.05, 6.43, 29.57], [4.04, 8.18, 30.7], [2.57, 9.74, 31.85], [-0.26, 4.97, 56.94], [3.15, 4.5, 56.93], [0.36, 4.51, 54.84], [0.54, 2.3, 54.83], [4.33, 3.62, 51.64], [4.16, 5.83, 51.63], [4.95, 3.16, 49.53], [1.55, 3.62, 49.52], [-0.23, 4.96, 46.32], [3.16, 4.5, 46.31], [0.38, 4.5, 44.21], [0.56, 2.29, 44.2], [4.33, 3.62, 41.0], [4.16, 5.83, 40.99], [4.95, 3.16, 38.88], [1.55, 3.62, 38.87], [-0.19, 4.95, 35.55], [3.21, 4.48, 35.64], [0.48, 4.36, 33.44], [0.62, 2.17, 33.8], [1.73, 7.64, 56.94], [-0.43, 7.17, 56.93], [2.35, 7.17, 54.84], [2.52, 4.97, 54.83], [0.76, 6.29, 51.64], [0.58, 8.5, 51.63], [1.37, 5.83, 49.53], [3.54, 6.29, 49.52], [1.75, 7.63, 46.32], [-0.41, 7.16, 46.31], [2.37, 7.16, 44.21], [2.55, 4.96, 44.2], [0.76, 6.29, 41.0], [0.58, 8.5, 40.99], [1.37, 5.83, 38.88], [3.54, 6.29, 38.87], [1.83, 7.58, 35.6], [-0.36, 7.15, 35.69], [2.43, 7.08, 33.49], [2.64, 4.87, 33.49], [0.14, 12.98, 56.94], [3.54, 12.51, 56.93], [0.76, 12.51, 54.84], [0.93, 10.3, 54.83], [-0.83, 11.63, 51.64], [-1.01, 13.83, 51.63], [-0.22, 11.16, 49.53], [1.95, 11.62, 49.52], [0.16, 12.96, 46.32], [3.56, 12.5, 46.31], [0.78, 12.5, 44.21], [0.96, 10.29, 44.2], [-0.83, 11.63, 41.0], [-1.01, 13.83, 40.99], [-0.22, 11.16, 38.88], [1.95, 11.62, 38.87], [0.18, 12.94, 35.56], [3.57, 12.49, 35.54], [0.79, 12.5, 33.43], [1.04, 10.29, 33.41], [3.72, 10.31, 56.94], [1.56, 9.84, 56.93], [-1.23, 9.84, 54.84], [-1.05, 7.64, 54.83], [2.75, 8.96, 51.64], [2.57, 11.16, 51.63], [3.36, 8.5, 49.53], [-0.04, 8.96, 49.52], [3.74, 10.29, 46.32], [1.57, 9.83, 46.31], [-1.21, 9.83, 44.21], [-1.03, 7.62, 44.2], [2.75, 8.96, 41.0], [2.57, 11.16, 40.99], [3.36, 8.5, 38.88], [-0.04, 8.96, 38.87], [3.83, 10.28, 35.54], [1.68, 9.79, 35.52], [-1.15, 9.75, 33.42], [-0.93, 7.52, 33.53], [-1.45, 18.31, 56.94], [1.96, 17.84, 56.93], [-0.83, 17.84, 54.84], [-0.66, 15.64, 54.83], [-2.42, 16.96, 51.64], [0.18, 0.49, 51.63], [-1.8, 16.5, 49.53], [0.36, 16.96, 49.52], [-1.43, 18.3, 46.32], [1.97, 17.83, 46.31], [-0.81, 17.83, 44.21], [-0.63, 15.62, 44.2], [-2.42, 16.96, 41.0], [0.18, 0.49, 40.99], [-1.8, 16.5, 38.88], [0.36, 16.96, 38.87], [-1.45, 18.27, 35.74], [1.93, 17.82, 35.65], [-0.89, 17.95, 33.57], [-0.72, 15.76, 33.44], [2.13, 15.64, 56.94], [-0.03, 15.17, 56.93], [2.75, 15.18, 54.84], [2.92, 12.97, 54.83], [1.16, 14.29, 51.64], [0.98, 16.5, 51.63], [1.77, 13.83, 49.53], [-1.63, 14.29, 49.52], [2.15, 15.63, 46.32], [-0.01, 15.16, 46.31], [2.76, 15.16, 44.21], [2.94, 12.96, 44.2], [1.16, 14.29, 41.0], [0.98, 16.5, 40.99], [1.77, 13.83, 38.88], [-1.63, 14.29, 38.87], [2.15, 15.61, 35.67], [-0.01, 15.13, 35.53], [2.7, 15.22, 33.54], [2.96, 13.0, 33.41], [3.32, 2.31, 56.94], [1.16, 1.84, 56.93], [3.94, 1.84, 54.84], [1.33, 18.31, 54.83], [2.35, 0.96, 51.64], [2.17, 3.16, 51.63], [2.96, 0.49, 49.53], [5.13, 0.95, 49.52], [3.34, 2.29, 46.32], [1.18, 1.83, 46.31], [3.96, 1.83, 44.21], [1.35, 18.29, 44.2], [2.35, 0.96, 41.0], [2.17, 3.16, 40.99], [2.96, 0.49, 38.88], [5.13, 0.95, 38.87], [3.39, 2.27, 35.75], [1.2, 1.82, 35.92], [4.0, 1.83, 33.62], [1.31, 18.29, 33.52]], "largest_force_eV_per_A": 0.061}, "notes_on_the_results": {"warnings": ["r²SCAN all but closes P's gap, so its edges are less sure.", "In r²SCAN's narrower gaps the two crystals' bands overlap, so charge that passes between them may make the offsets too small."]}, "run_times": ["structure search with the learned potential PET-MAD and D3 (260 atoms): 542 s on 16 vCPUs (Intel Xeon).", "r²SCAN+rVV10 potentials and edges of a bulk crystal in our DFT code, 2 runs (4 to 8 atoms): 6 to 9 s each on 16 vCPUs (AMD EPYC, Intel Xeon).", "HSE06 band edges of a bulk crystal in our DFT code, 2 runs (4 to 8 atoms): 7 to 12 s each on 16 vCPUs (AMD EPYC).", "r²SCAN+rVV10 relaxation of a slab in our DFT code, 2 runs (260 atoms): 922 to 947 s each on 60 vCPUs (AMD EPYC).", "r²SCAN+rVV10 single point of a slab in our DFT code, 2 runs (260 atoms): 321 to 385 s each on 60 vCPUs (AMD EPYC).", "r²SCAN+rVV10 relaxation of a slab in our DFT code, 3 runs (120 to 140 atoms): 279 to 465 s each on 16 vCPUs (AMD EPYC).", "r²SCAN+rVV10 single point of a slab in our DFT code, 3 runs (120 to 140 atoms): 130 to 221 s each on 16 vCPUs (AMD EPYC, Intel Xeon)."]}